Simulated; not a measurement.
{"series": "Thermal ALD on Ni(111) with chd", "what_changes": "the metal's precursor", "about": "These values are gathered from the members' own records, and the series may have further members that aren't given here. A pair of members is compared in the methods that have both. The methods disagree on it if two put it in opposite orders, each by more than any stated margin, and it's otherwise too close to tell if one is within that margin. Signs are counted likewise. A percentage is null where the mean size is within the margin. Agreement between methods doesn't show that they're right.", "quantities": [{"quantity": "the lowest temperature at which the film grows, limited or not, in K", "methods_and_checks": ["Our own mean-field simulations of thermal ALD on one face of the film, every 25 °C from 50 to 650 °C, with rate constants from plane-wave DFT: rev-vdW-DF2's structures and vibrations, and each functional's single points. Doses are 10 Pa of the precursor for 2 s and 100 Pa of each co-reactant for 10 s. optB88-vdW is close kin to rev-vdW-DF2, and RPBE has no dispersion, which can give a molecule a false barrier to landing. The model has only the film's own surface and buries free carbon only where a quantity says so, so it can miss the decomposition that ends a real window. It assumes that by-products never return, so that an uphill cycle can run, that a dose of Si or B limits itself, and that just one layer of a compound film can react in a cycle, and mixes freely. It also assumes that H and a co-reactant's own species don't crowd the precursor's, though in DFT's layers they do. Many windows rest on that, so a note gives rev-vdW-DF2's value with shared crowding where it differs. Each cycle has its own list of steps, whose choice can change a carbon-bearing precursor's growth hundreds of times, and decide whether there is any. A full layer can jam, since a step's products need their whole size in it, which can give a false lack of growth. Growth can be very sensitive to those sizes: making one residue 7% smaller cut one cycle's a hundredfold, and giving fragments that differ only in H their own sizes, in place of one, moved some onsets by over 200 K, in several functionals alike. Growth counts as the film's where it's near its composition, the precursor doesn't go on depositing with its residues, and no one foreign solid stays favoured, with over one atom a nm² of its foreign elements on the face, through all the doses (in unlimited growth, the precursor's) of the last cycle, or of most of the last ones where they swing. One usually is after some dose, so a real film may be impure. Growth doesn't count as self-limited where a longer dose of the precursor, or of a co-reactant with Al or Zn, was found to raise the deposit steeply, to several layers. All four functionals put every checked deposition from a halide, a carbonyl or RuO4 too far uphill, by about half of its enthalpy's mean size, so a lack of growth, or etching, may be false even where they agree. This model missed our pass mark against published processes (70% of each outcome right, and temperatures within 50 K, better than guessing their median and 75% in order). So did an earlier version, whose cases guided its changes. It ran at its own doses, on flat faces, and is fitted to no case, but wasn't built blind to any. Growth counted, self-limited or not, at any temperature that the paper tried, unless one foreign solid stayed favoured. The figures are rev-vdW-DF2's. Its new cases are too few for a pass. Of 6 processes that grew the metal, it grew it in 3, but all of those are just old cases with one more dose. In 6 that grew an oxide or a nitride, it grew no metal, but nothing else either. For 7 precursors, its temperatures of decomposition were a mean 219 K from the published ones (42% of the absolute temperature; +162 K with its sign), or 120 K (23%; +40 K) if their carbon can become graphite, against 85 K for guessing their median. Many of the published ones are only upper bounds, and one is disputed. On the old cases, which are no test of the changes, it grew the metal in 19 of the 24 that did (RPBE in 4, and rev-vdW-DF2 in 2 if every adsorbate crowds every other), and wrongly in 3 of the 11 that didn't. It was off by 78 K (16%; +58 K) in 18 lowest reported temperatures of growth, against 47 K for guessing, and by 267 K (50%; +255 K) in 8 of decomposition, or 126 K (24%; +37 K) with graphite, against 86 K. Temperatures outside 50 to 650 °C count as those ends, and without graphite 9 of the 15 precursors didn't decompose below 650 °C. Most of the processes that grew the metal burn the ligands of Ru, Rh or Ir, and none confirms the model's growth from a chloride, or of a silicide or an aluminide. The model also missed our pass mark on published processes for Co, Cu, Ni, Pt, W and four nitrides, with no silicide or aluminide among them. They were listed beforehand, but the model was then changed after runs on closely related cycles, and a few weren't calculated. In rev-vdW-DF2 it grew the metal in 13 of 15 that did (7 if every adsorbate crowds every other, and 4 in RPBE), though two of those were only a Cu precursor's own decomposition. The count stayed at 13 until more of nitrogen's steps were added, which made it 14, but that came after these results had been seen, so the gain is no test. It grew the metal in just 2 of 12 more that had been set aside as poorer tests. It grew a conducting nitride in 2 of 10 that did, and only from 450 °C. Of 28 that gave an oxide, another nitride or nothing, it wrongly grew the conductor in 11 (4 with that crowding), and nothing in 14. With O₂ or O₃ as the only co-reactant, all 12 processes of Co, Cu, Ni and W really gave oxides, but it gave the metal in 7. It was off by a mean 122 K (23% of the absolute temperature; +89 K with its sign) in 11 lowest reported temperatures of growth, most of all on the nitrides, against 79 K for guessing their median. In 11 temperatures of decomposition, many only bounds and none on Cu or Ni, it was off by 264 K (51%; +264 K), or 135 K (26%; +84 K) with graphite, against 66 K. Those figures count as 650 °C the 2 that didn't grow below that, and the 7 that didn't decompose (1 with graphite)."], "members": [{"member": "Ni(CH2CHCH2)2", "note": "None up to 923 K in rev-vdW-DF2 and optB88-vdW. Perhaps lower in r²SCAN+rVV10. The cycles already deposit from 623 K in rev-vdW-DF2 (solid C) and 648 K in optB88-vdW (solid C), and only the favouring of that solid keeps this from counting. How much of it would form wasn't calculated. The precursor's carbon has no sink in the model's main runs, so any that stays shuts the face, and limits the growth by assumption. A lack of deposition by the precursor alone, or a window's upper end, is therefore no sign that it's stable. In the other limit, if its carbon can also become graphite with no barrier, which may be too easy, the precursor alone first goes on depositing at 150 °C in rev-vdW-DF2. Only bare C atoms and chains become graphite, so any other fragments can jam the face, and delay that by over 100 K. At 225 and 300 to 325 °C in rev-vdW-DF2; 325 °C in r²SCAN+rVV10 the cycles don't settle, but swing, and their mean is given. Such swings need the model's uniform layer, and may not be real.", "r²SCAN+rVV10": 323.0, "RPBE": 873.0}, {"member": "Ni(CH2CHCH2)Cp", "note": "None up to 923 K in rev-vdW-DF2, r²SCAN+rVV10, optB88-vdW and RPBE. The cycles already deposit from 373 K in rev-vdW-DF2 (solid C), 423 K in r²SCAN+rVV10 (solid C) and 373 K in optB88-vdW (solid C), and only the favouring of that solid keeps this from counting. How much of it would form wasn't calculated. The precursor's carbon has no sink in the model's main runs, so any that stays shuts the face, and limits the growth by assumption. A lack of deposition by the precursor alone, or a window's upper end, is therefore no sign that it's stable. In the other limit, if its carbon can also become graphite with no barrier, which may be too easy, the precursor alone first goes on depositing at 300 °C in rev-vdW-DF2. Only bare C atoms and chains become graphite, so any other fragments can jam the face, and delay that by over 100 K."}, {"member": "Ni(CO)4", "note": "None up to 923 K in r²SCAN+rVV10. Perhaps lower in RPBE. The cycles already deposit from 348 K in r²SCAN+rVV10 (solid C), and only the favouring of that solid keeps this from counting. How much of it would form wasn't calculated. With no Hubbard U, rev-vdW-DF2 forms NiO from its elements with a static energy of -1.50 eV, 40% less in size than r²SCAN+rVV10's -2.51, so it may miss an oxide. The precursor's carbon has no sink in the model's main runs, so any that stays shuts the face, and limits the growth by assumption. A lack of deposition by the precursor alone, or a window's upper end, is therefore no sign that it's stable. In the other limit, if its carbon can also become graphite with no barrier, which may be too easy, the precursor alone first goes on depositing at 75 °C in rev-vdW-DF2. Only bare C atoms and chains become graphite, so any other fragments can jam the face, and delay that by over 100 K.", "rev-vdW-DF2": 348.0, "optB88-vdW": 348.0, "RPBE": 323.0}, {"member": "Ni(EtCp)2", "note": "None up to 923 K in RPBE. Perhaps lower in rev-vdW-DF2, r²SCAN+rVV10 and optB88-vdW. With shared crowding, none. At 75 °C rev-vdW-DF2 favours solid C after Ni(EtCp)2, by 0.88 eV an atom. The model keeps such atoms on top, for another dose to remove, so a real film may be less pure, or that solid. The precursor's carbon has no sink in the model's main runs, so any that stays shuts the face, and limits the growth by assumption. A lack of deposition by the precursor alone, or a window's upper end, is therefore no sign that it's stable. In the other limit, if its carbon can also become graphite with no barrier, which may be too easy, the precursor alone first goes on depositing at 350 °C in rev-vdW-DF2. Only bare C atoms and chains become graphite, so any other fragments can jam the face, and delay that by over 100 K.", "rev-vdW-DF2": 323.0, "r²SCAN+rVV10": 323.0, "optB88-vdW": 323.0}, {"member": "Ni(Me-amd)2", "note": "None up to 923 K in rev-vdW-DF2, r²SCAN+rVV10, optB88-vdW and RPBE. The cycles already deposit from 573 K in rev-vdW-DF2 (solid C), 573 K in r²SCAN+rVV10 (solid C) and 573 K in optB88-vdW (solid C), and only the favouring of that solid keeps this from counting. How much of it would form wasn't calculated. The precursor's carbon has no sink in the model's main runs, so any that stays shuts the face, and limits the growth by assumption. A lack of deposition by the precursor alone, or a window's upper end, is therefore no sign that it's stable. In the other limit, if its carbon can also become graphite with no barrier, which may be too easy, the precursor alone first goes on depositing at 300 °C in rev-vdW-DF2. Only bare C atoms and chains become graphite, so any other fragments can jam the face, and delay that by over 100 K."}, {"member": "Ni(acac)2", "note": "None up to 923 K in rev-vdW-DF2, r²SCAN+rVV10, optB88-vdW and RPBE. The cycles already deposit from 523 K in rev-vdW-DF2 (solid C), 498 K in r²SCAN+rVV10 (solid C) and 473 K in optB88-vdW (solid C), and only the favouring of that solid keeps this from counting. How much of it would form wasn't calculated. With no Hubbard U, rev-vdW-DF2 forms NiO from its elements with a static energy of -1.50 eV, 40% less in size than r²SCAN+rVV10's -2.51, so it may miss an oxide. The precursor's carbon has no sink in the model's main runs, so any that stays shuts the face, and limits the growth by assumption. A lack of deposition by the precursor alone, or a window's upper end, is therefore no sign that it's stable. In the other limit, if its carbon can also become graphite with no barrier, which may be too easy, the precursor alone first goes on depositing at 225 °C in rev-vdW-DF2. Only bare C atoms and chains become graphite, so any other fragments can jam the face, and delay that by over 100 K."}, {"member": "Ni(dmap)2", "note": "None up to 923 K in rev-vdW-DF2, r²SCAN+rVV10, optB88-vdW and RPBE. The cycles already deposit from 398 K in rev-vdW-DF2 (solid C), 473 K in r²SCAN+rVV10 (solid C) and 373 K in optB88-vdW (solid C), and only the favouring of that solid keeps this from counting. How much of it would form wasn't calculated. With no Hubbard U, rev-vdW-DF2 forms NiO from its elements with a static energy of -1.50 eV, 40% less in size than r²SCAN+rVV10's -2.51, so it may miss an oxide. The precursor's carbon has no sink in the model's main runs, so any that stays shuts the face, and limits the growth by assumption. A lack of deposition by the precursor alone, or a window's upper end, is therefore no sign that it's stable. In the other limit, if its carbon can also become graphite with no barrier, which may be too easy, the precursor alone first goes on depositing at 150 °C in rev-vdW-DF2. Only bare C atoms and chains become graphite, so any other fragments can jam the face, and delay that by over 100 K."}, {"member": "Ni(iPr-dad)2", "note": "None up to 923 K in rev-vdW-DF2, r²SCAN+rVV10, optB88-vdW and RPBE. The cycles already deposit from 548 K in rev-vdW-DF2 (solid C), 573 K in r²SCAN+rVV10 (solid C) and 573 K in optB88-vdW (solid C), and only the favouring of that solid keeps this from counting. How much of it would form wasn't calculated. The precursor's carbon has no sink in the model's main runs, so any that stays shuts the face, and limits the growth by assumption. A lack of deposition by the precursor alone, or a window's upper end, is therefore no sign that it's stable. In the other limit, if its carbon can also become graphite with no barrier, which may be too easy, the precursor alone first goes on depositing at 200 °C in rev-vdW-DF2. Only bare C atoms and chains become graphite, so any other fragments can jam the face, and delay that by over 100 K. At 275 °C in optB88-vdW, where no growth is given, Ni starts to deposit within 200 more cycles, though perhaps not as the pure film. A functional was run so long at one temperature at most, so growth may start late at others too."}, {"member": "Ni(tmeda)Cl2", "note": "None up to 923 K in RPBE. The cycles already deposit from 623 K in RPBE (solid C), and only the favouring of that solid keeps this from counting. How much of it would form wasn't calculated. The precursor's carbon has no sink in the model's main runs, so any that stays shuts the face, and limits the growth by assumption. A lack of deposition by the precursor alone, or a window's upper end, is therefore no sign that it's stable. In the other limit, if its carbon can also become graphite with no barrier, which may be too easy, the precursor alone first goes on depositing at 500 °C in rev-vdW-DF2. Only bare C atoms and chains become graphite, so any other fragments can jam the face, and delay that by over 100 K. Each functional takes free Ni(tmeda)Cl2 at its own lowest spin, with 0 unpaired electrons in rev-vdW-DF2, but 2 in r²SCAN+rVV10 and 2 in RPBE. On the face they all began from rev-vdW-DF2's spin, so one that favours another may bind it too weakly, by up to several tenths of an eV.", "rev-vdW-DF2": 448.0, "r²SCAN+rVV10": 548.0, "optB88-vdW": 448.0}, {"member": "NiCl2", "note": "None up to 923 K in r²SCAN+rVV10. With shared crowding, 548 K. The cycles already deposit from 648 K in r²SCAN+rVV10 (solid C), and only the favouring of that solid keeps this from counting. How much of it would form wasn't calculated. For this halide the functionals may err downhill. rev-vdW-DF2's enthalpy of NiCl2(g) → Ni(s) + Cl2(g) at 25 °C is 0.29 eV, 63% under CCSD(T)'s 0.78 (which uses the metal's measured sublimation), and optB88-vdW's is near it. So their growth, above all by the precursor alone, may be false or begin too cold. In rev-vdW-DF2 NiCl2's dose is over 10,000 times its vapour pressure at 50 to 275 °C, so it would probably just condense there. The model doesn't let it, so any growth there may be false. Whether the film grows up to 400 °C in rev-vdW-DF2 is reversed if a metal atom can join or leave the film with one halogen, as at a kink.", "rev-vdW-DF2": 448.0, "optB88-vdW": 473.0, "RPBE": 573.0}, {"member": "NiCp(NO)", "note": "None up to 923 K in r²SCAN+rVV10. The cycles already deposit from 448 K in r²SCAN+rVV10 (solid C) and 623 K in RPBE (solid C), and only the favouring of that solid keeps this from counting. How much of it would form wasn't calculated. At 225 °C rev-vdW-DF2 favours solid C after NiCp(NO), by 1.03 eV an atom. The model keeps such atoms on top, for another dose to remove, so a real film may be less pure, or that solid. With no Hubbard U, rev-vdW-DF2 forms NiO from its elements with a static energy of -1.50 eV, 40% less in size than r²SCAN+rVV10's -2.51, so it may miss an oxide. The precursor's carbon has no sink in the model's main runs, so any that stays shuts the face, and limits the growth by assumption. A lack of deposition by the precursor alone, or a window's upper end, is therefore no sign that it's stable. In the other limit, if its carbon can also become graphite with no barrier, which may be too easy, the precursor alone first goes on depositing at 300 °C in rev-vdW-DF2. Only bare C atoms and chains become graphite, so any other fragments can jam the face, and delay that by over 100 K. At 400 °C in RPBE the cycles don't settle, but swing, and their mean is given. Such swings need the model's uniform layer, and may not be real.", "rev-vdW-DF2": 498.0, "optB88-vdW": 498.0, "RPBE": 898.0}, {"member": "NiCp2", "note": "None up to 923 K in rev-vdW-DF2, optB88-vdW and RPBE. Perhaps lower in r²SCAN+rVV10. With shared crowding, 323 K. The cycles already deposit from 323 K in rev-vdW-DF2 (solid C) and 323 K in optB88-vdW (solid C), and only the favouring of that solid keeps this from counting. How much of it would form wasn't calculated. The precursor's carbon has no sink in the model's main runs, so any that stays shuts the face, and limits the growth by assumption. A lack of deposition by the precursor alone, or a window's upper end, is therefore no sign that it's stable. In the other limit, if its carbon can also become graphite with no barrier, which may be too easy, the precursor alone first goes on depositing at 275 °C in rev-vdW-DF2. Only bare C atoms and chains become graphite, so any other fragments can jam the face, and delay that by over 100 K.", "r²SCAN+rVV10": 323.0}], "agreement": {"margin": 25.0, "all methods but RPBE": {"on_each_member's_sign": {"agree": 5, "disagree": 0}, "on_each_pair's_order": {"agree": 7, "disagree": 0, "too_close_to_tell": 3}}, "all methods": {"on_each_member's_sign": {"agree": 6, "disagree": 0}, "on_each_pair's_order": {"agree": 7, "disagree": 0, "too_close_to_tell": 3}}, "optB88-vdW against rev-vdW-DF2": {"on_each_member's_sign": {"agree": 5, "disagree": 0}, "on_each_pair's_order": {"agree": 7, "disagree": 0, "too_close_to_tell": 3}, "mean_difference": 5.0, "mean_absolute_difference_as_percent_of_the_mean_size": 1.2, "mean_absolute_difference_in_changes_between_members_as_percent_of_their_mean_size": 11.1}, "r²SCAN+rVV10 against rev-vdW-DF2": {"on_each_member's_sign": {"agree": 2, "disagree": 0}, "on_each_pair's_order": {"agree": 1, "disagree": 0}, "mean_difference": 50.0, "mean_absolute_difference_as_percent_of_the_mean_size": 13.0, "mean_absolute_difference_in_changes_between_members_as_percent_of_their_mean_size": 80.0}, "RPBE against rev-vdW-DF2": {"on_each_member's_sign": {"agree": 3, "disagree": 0}, "on_each_pair's_order": {"agree": 3, "disagree": 0}, "mean_difference": 167.0, "mean_absolute_difference_as_percent_of_the_mean_size": 42.5, "mean_absolute_difference_in_changes_between_members_as_percent_of_their_mean_size": 283.3}}}, {"quantity": "the lowest temperature at which the precursor by itself goes on depositing its metal, or a carbide, nitride, oxide or phosphide of it, in K", "methods_and_checks": ["Our own mean-field simulations of thermal ALD on one face of the film, every 25 °C from 50 to 650 °C, with rate constants from plane-wave DFT: rev-vdW-DF2's structures and vibrations, and each functional's single points. Doses are 10 Pa of the precursor for 2 s and 100 Pa of each co-reactant for 10 s. optB88-vdW is close kin to rev-vdW-DF2, and RPBE has no dispersion, which can give a molecule a false barrier to landing. The model has only the film's own surface and buries free carbon only where a quantity says so, so it can miss the decomposition that ends a real window. It assumes that by-products never return, so that an uphill cycle can run, that a dose of Si or B limits itself, and that just one layer of a compound film can react in a cycle, and mixes freely. It also assumes that H and a co-reactant's own species don't crowd the precursor's, though in DFT's layers they do. Many windows rest on that, so a note gives rev-vdW-DF2's value with shared crowding where it differs. Each cycle has its own list of steps, whose choice can change a carbon-bearing precursor's growth hundreds of times, and decide whether there is any. A full layer can jam, since a step's products need their whole size in it, which can give a false lack of growth. Growth can be very sensitive to those sizes: making one residue 7% smaller cut one cycle's a hundredfold, and giving fragments that differ only in H their own sizes, in place of one, moved some onsets by over 200 K, in several functionals alike. Growth counts as the film's where it's near its composition, the precursor doesn't go on depositing with its residues, and no one foreign solid stays favoured, with over one atom a nm² of its foreign elements on the face, through all the doses (in unlimited growth, the precursor's) of the last cycle, or of most of the last ones where they swing. One usually is after some dose, so a real film may be impure. Growth doesn't count as self-limited where a longer dose of the precursor, or of a co-reactant with Al or Zn, was found to raise the deposit steeply, to several layers. All four functionals put every checked deposition from a halide, a carbonyl or RuO4 too far uphill, by about half of its enthalpy's mean size, so a lack of growth, or etching, may be false even where they agree. This model missed our pass mark against published processes (70% of each outcome right, and temperatures within 50 K, better than guessing their median and 75% in order). So did an earlier version, whose cases guided its changes. It ran at its own doses, on flat faces, and is fitted to no case, but wasn't built blind to any. Growth counted, self-limited or not, at any temperature that the paper tried, unless one foreign solid stayed favoured. The figures are rev-vdW-DF2's. Its new cases are too few for a pass. Of 6 processes that grew the metal, it grew it in 3, but all of those are just old cases with one more dose. In 6 that grew an oxide or a nitride, it grew no metal, but nothing else either. For 7 precursors, its temperatures of decomposition were a mean 219 K from the published ones (42% of the absolute temperature; +162 K with its sign), or 120 K (23%; +40 K) if their carbon can become graphite, against 85 K for guessing their median. Many of the published ones are only upper bounds, and one is disputed. On the old cases, which are no test of the changes, it grew the metal in 19 of the 24 that did (RPBE in 4, and rev-vdW-DF2 in 2 if every adsorbate crowds every other), and wrongly in 3 of the 11 that didn't. It was off by 78 K (16%; +58 K) in 18 lowest reported temperatures of growth, against 47 K for guessing, and by 267 K (50%; +255 K) in 8 of decomposition, or 126 K (24%; +37 K) with graphite, against 86 K. Temperatures outside 50 to 650 °C count as those ends, and without graphite 9 of the 15 precursors didn't decompose below 650 °C. Most of the processes that grew the metal burn the ligands of Ru, Rh or Ir, and none confirms the model's growth from a chloride, or of a silicide or an aluminide. The model also missed our pass mark on published processes for Co, Cu, Ni, Pt, W and four nitrides, with no silicide or aluminide among them. They were listed beforehand, but the model was then changed after runs on closely related cycles, and a few weren't calculated. In rev-vdW-DF2 it grew the metal in 13 of 15 that did (7 if every adsorbate crowds every other, and 4 in RPBE), though two of those were only a Cu precursor's own decomposition. The count stayed at 13 until more of nitrogen's steps were added, which made it 14, but that came after these results had been seen, so the gain is no test. It grew the metal in just 2 of 12 more that had been set aside as poorer tests. It grew a conducting nitride in 2 of 10 that did, and only from 450 °C. Of 28 that gave an oxide, another nitride or nothing, it wrongly grew the conductor in 11 (4 with that crowding), and nothing in 14. With O₂ or O₃ as the only co-reactant, all 12 processes of Co, Cu, Ni and W really gave oxides, but it gave the metal in 7. It was off by a mean 122 K (23% of the absolute temperature; +89 K with its sign) in 11 lowest reported temperatures of growth, most of all on the nitrides, against 79 K for guessing their median. In 11 temperatures of decomposition, many only bounds and none on Cu or Ni, it was off by 264 K (51%; +264 K), or 135 K (26%; +84 K) with graphite, against 66 K. Those figures count as 650 °C the 2 that didn't grow below that, and the 7 that didn't decompose (1 with graphite)."], "members": [{"member": "Ni(CH2CHCH2)2", "note": "No temperature can be given in RPBE. With shared crowding, 473 K. The precursor's carbon has no sink in the model's main runs, so any that stays shuts the face, and limits the growth by assumption. A lack of deposition by the precursor alone, or a window's upper end, is therefore no sign that it's stable. In the other limit, if its carbon can also become graphite with no barrier, which may be too easy, the precursor alone first goes on depositing at 150 °C in rev-vdW-DF2. Only bare C atoms and chains become graphite, so any other fragments can jam the face, and delay that by over 100 K.", "rev-vdW-DF2": 498.0, "r²SCAN+rVV10": 573.0, "optB88-vdW": 473.0}, {"member": "Ni(CH2CHCH2)Cp", "note": "No temperature can be given in RPBE. With shared crowding, 798 K. The precursor's carbon has no sink in the model's main runs, so any that stays shuts the face, and limits the growth by assumption. A lack of deposition by the precursor alone, or a window's upper end, is therefore no sign that it's stable. In the other limit, if its carbon can also become graphite with no barrier, which may be too easy, the precursor alone first goes on depositing at 300 °C in rev-vdW-DF2. Only bare C atoms and chains become graphite, so any other fragments can jam the face, and delay that by over 100 K.", "rev-vdW-DF2": 823.0, "r²SCAN+rVV10": 873.0, "optB88-vdW": 798.0}, {"member": "Ni(CO)4", "note": "Perhaps lower in RPBE. With no Hubbard U, rev-vdW-DF2 forms NiO from its elements with a static energy of -1.50 eV, 40% less in size than r²SCAN+rVV10's -2.51, so it may miss an oxide. The precursor's carbon has no sink in the model's main runs, so any that stays shuts the face, and limits the growth by assumption. A lack of deposition by the precursor alone, or a window's upper end, is therefore no sign that it's stable. In the other limit, if its carbon can also become graphite with no barrier, which may be too easy, the precursor alone first goes on depositing at 75 °C in rev-vdW-DF2. Only bare C atoms and chains become graphite, so any other fragments can jam the face, and delay that by over 100 K.", "rev-vdW-DF2": 348.0, "r²SCAN+rVV10": 348.0, "optB88-vdW": 348.0, "RPBE": 323.0}, {"member": "Ni(EtCp)2", "note": "No temperature can be given in rev-vdW-DF2, r²SCAN+rVV10, optB88-vdW and RPBE. The precursor's carbon has no sink in the model's main runs, so any that stays shuts the face, and limits the growth by assumption. A lack of deposition by the precursor alone, or a window's upper end, is therefore no sign that it's stable. In the other limit, if its carbon can also become graphite with no barrier, which may be too easy, the precursor alone first goes on depositing at 350 °C in rev-vdW-DF2. Only bare C atoms and chains become graphite, so any other fragments can jam the face, and delay that by over 100 K."}, {"member": "Ni(Me-amd)2", "note": "No temperature can be given in rev-vdW-DF2, r²SCAN+rVV10, optB88-vdW and RPBE. The precursor's carbon has no sink in the model's main runs, so any that stays shuts the face, and limits the growth by assumption. A lack of deposition by the precursor alone, or a window's upper end, is therefore no sign that it's stable. In the other limit, if its carbon can also become graphite with no barrier, which may be too easy, the precursor alone first goes on depositing at 300 °C in rev-vdW-DF2. Only bare C atoms and chains become graphite, so any other fragments can jam the face, and delay that by over 100 K."}, {"member": "Ni(acac)2", "note": "No temperature can be given in rev-vdW-DF2, r²SCAN+rVV10, optB88-vdW and RPBE. With no Hubbard U, rev-vdW-DF2 forms NiO from its elements with a static energy of -1.50 eV, 40% less in size than r²SCAN+rVV10's -2.51, so it may miss an oxide. The precursor's carbon has no sink in the model's main runs, so any that stays shuts the face, and limits the growth by assumption. A lack of deposition by the precursor alone, or a window's upper end, is therefore no sign that it's stable. In the other limit, if its carbon can also become graphite with no barrier, which may be too easy, the precursor alone first goes on depositing at 225 °C in rev-vdW-DF2. Only bare C atoms and chains become graphite, so any other fragments can jam the face, and delay that by over 100 K."}, {"member": "Ni(dmap)2", "note": "No temperature can be given in r²SCAN+rVV10 and RPBE. With shared crowding, 473 K. With no Hubbard U, rev-vdW-DF2 forms NiO from its elements with a static energy of -1.50 eV, 40% less in size than r²SCAN+rVV10's -2.51, so it may miss an oxide. The precursor's carbon has no sink in the model's main runs, so any that stays shuts the face, and limits the growth by assumption. A lack of deposition by the precursor alone, or a window's upper end, is therefore no sign that it's stable. In the other limit, if its carbon can also become graphite with no barrier, which may be too easy, the precursor alone first goes on depositing at 150 °C in rev-vdW-DF2. Only bare C atoms and chains become graphite, so any other fragments can jam the face, and delay that by over 100 K.", "rev-vdW-DF2": 448.0, "optB88-vdW": 448.0}, {"member": "Ni(iPr-dad)2", "note": "No temperature can be given in rev-vdW-DF2, r²SCAN+rVV10, optB88-vdW and RPBE. The precursor's carbon has no sink in the model's main runs, so any that stays shuts the face, and limits the growth by assumption. A lack of deposition by the precursor alone, or a window's upper end, is therefore no sign that it's stable. In the other limit, if its carbon can also become graphite with no barrier, which may be too easy, the precursor alone first goes on depositing at 200 °C in rev-vdW-DF2. Only bare C atoms and chains become graphite, so any other fragments can jam the face, and delay that by over 100 K."}, {"member": "Ni(tmeda)Cl2", "note": "No temperature can be given in r²SCAN+rVV10. With shared crowding, 798 K. The precursor's carbon has no sink in the model's main runs, so any that stays shuts the face, and limits the growth by assumption. A lack of deposition by the precursor alone, or a window's upper end, is therefore no sign that it's stable. In the other limit, if its carbon can also become graphite with no barrier, which may be too easy, the precursor alone first goes on depositing at 500 °C in rev-vdW-DF2. Only bare C atoms and chains become graphite, so any other fragments can jam the face, and delay that by over 100 K. Each functional takes free Ni(tmeda)Cl2 at its own lowest spin, with 0 unpaired electrons in rev-vdW-DF2, but 2 in r²SCAN+rVV10 and 2 in RPBE. On the face they all began from rev-vdW-DF2's spin, so one that favours another may bind it too weakly, by up to several tenths of an eV.", "rev-vdW-DF2": 773.0, "optB88-vdW": 823.0, "RPBE": 623.0}, {"member": "NiCl2", "note": "For this halide the functionals may err downhill. rev-vdW-DF2's enthalpy of NiCl2(g) → Ni(s) + Cl2(g) at 25 °C is 0.29 eV, 63% under CCSD(T)'s 0.78 (which uses the metal's measured sublimation), and optB88-vdW's is near it. So their growth, above all by the precursor alone, may be false or begin too cold. In rev-vdW-DF2 NiCl2's dose is over 10,000 times its vapour pressure at 50 to 275 °C, so it would probably just condense there. The model doesn't let it, so any growth there may be false.", "rev-vdW-DF2": 598.0, "r²SCAN+rVV10": 923.0, "optB88-vdW": 623.0, "RPBE": 923.0}, {"member": "NiCp(NO)", "note": "With shared crowding, 823 K. With no Hubbard U, rev-vdW-DF2 forms NiO from its elements with a static energy of -1.50 eV, 40% less in size than r²SCAN+rVV10's -2.51, so it may miss an oxide. The precursor's carbon has no sink in the model's main runs, so any that stays shuts the face, and limits the growth by assumption. A lack of deposition by the precursor alone, or a window's upper end, is therefore no sign that it's stable. In the other limit, if its carbon can also become graphite with no barrier, which may be too easy, the precursor alone first goes on depositing at 300 °C in rev-vdW-DF2. Only bare C atoms and chains become graphite, so any other fragments can jam the face, and delay that by over 100 K.", "rev-vdW-DF2": 798.0, "r²SCAN+rVV10": 773.0, "optB88-vdW": 798.0, "RPBE": 673.0}, {"member": "NiCp2", "note": "No temperature can be given in rev-vdW-DF2, r²SCAN+rVV10, optB88-vdW and RPBE. The precursor's carbon has no sink in the model's main runs, so any that stays shuts the face, and limits the growth by assumption. A lack of deposition by the precursor alone, or a window's upper end, is therefore no sign that it's stable. In the other limit, if its carbon can also become graphite with no barrier, which may be too easy, the precursor alone first goes on depositing at 275 °C in rev-vdW-DF2. Only bare C atoms and chains become graphite, so any other fragments can jam the face, and delay that by over 100 K."}], "agreement": {"margin": 25.0, "all methods but RPBE": {"on_each_member's_sign": {"agree": 7, "disagree": 0}, "on_each_pair's_order": {"agree": 15, "disagree": 2, "too_close_to_tell": 4}}, "all methods": {"on_each_member's_sign": {"agree": 7, "disagree": 0}, "on_each_pair's_order": {"agree": 14, "disagree": 3, "too_close_to_tell": 4}}, "optB88-vdW against rev-vdW-DF2": {"on_each_member's_sign": {"agree": 7, "disagree": 0}, "on_each_pair's_order": {"agree": 17, "disagree": 0, "too_close_to_tell": 4}, "mean_difference": 3.57, "mean_absolute_difference_as_percent_of_the_mean_size": 2.9, "mean_absolute_difference_in_changes_between_members_as_percent_of_their_mean_size": 13.5}, "r²SCAN+rVV10 against rev-vdW-DF2": {"on_each_member's_sign": {"agree": 5, "disagree": 0}, "on_each_pair's_order": {"agree": 7, "disagree": 2, "too_close_to_tell": 1}, "mean_difference": 85.0, "mean_absolute_difference_as_percent_of_the_mean_size": 15.5, "mean_absolute_difference_in_changes_between_members_as_percent_of_their_mean_size": 62.0}, "RPBE against rev-vdW-DF2": {"on_each_member's_sign": {"agree": 4, "disagree": 0}, "on_each_pair's_order": {"agree": 3, "disagree": 2, "too_close_to_tell": 1}, "mean_difference": 6.25, "mean_absolute_difference_as_percent_of_the_mean_size": 24.8, "mean_absolute_difference_in_changes_between_members_as_percent_of_their_mean_size": 100.0}}}, {"quantity": "the lowest temperature at which one dose of the precursor by itself leaves a C atom a nm² in broken ligands, in K", "methods_and_checks": ["Our own mean-field simulations of thermal ALD on one face of the film, every 25 °C from 50 to 650 °C, with rate constants from plane-wave DFT: rev-vdW-DF2's structures and vibrations, and each functional's single points. Doses are 10 Pa of the precursor for 2 s and 100 Pa of each co-reactant for 10 s. optB88-vdW is close kin to rev-vdW-DF2, and RPBE has no dispersion, which can give a molecule a false barrier to landing. The model has only the film's own surface and buries free carbon only where a quantity says so, so it can miss the decomposition that ends a real window. It assumes that by-products never return, so that an uphill cycle can run, that a dose of Si or B limits itself, and that just one layer of a compound film can react in a cycle, and mixes freely. It also assumes that H and a co-reactant's own species don't crowd the precursor's, though in DFT's layers they do. Many windows rest on that, so a note gives rev-vdW-DF2's value with shared crowding where it differs. Each cycle has its own list of steps, whose choice can change a carbon-bearing precursor's growth hundreds of times, and decide whether there is any. A full layer can jam, since a step's products need their whole size in it, which can give a false lack of growth. Growth can be very sensitive to those sizes: making one residue 7% smaller cut one cycle's a hundredfold, and giving fragments that differ only in H their own sizes, in place of one, moved some onsets by over 200 K, in several functionals alike. Growth counts as the film's where it's near its composition, the precursor doesn't go on depositing with its residues, and no one foreign solid stays favoured, with over one atom a nm² of its foreign elements on the face, through all the doses (in unlimited growth, the precursor's) of the last cycle, or of most of the last ones where they swing. One usually is after some dose, so a real film may be impure. Growth doesn't count as self-limited where a longer dose of the precursor, or of a co-reactant with Al or Zn, was found to raise the deposit steeply, to several layers. All four functionals put every checked deposition from a halide, a carbonyl or RuO4 too far uphill, by about half of its enthalpy's mean size, so a lack of growth, or etching, may be false even where they agree. This model missed our pass mark against published processes (70% of each outcome right, and temperatures within 50 K, better than guessing their median and 75% in order). So did an earlier version, whose cases guided its changes. It ran at its own doses, on flat faces, and is fitted to no case, but wasn't built blind to any. Growth counted, self-limited or not, at any temperature that the paper tried, unless one foreign solid stayed favoured. The figures are rev-vdW-DF2's. Its new cases are too few for a pass. Of 6 processes that grew the metal, it grew it in 3, but all of those are just old cases with one more dose. In 6 that grew an oxide or a nitride, it grew no metal, but nothing else either. For 7 precursors, its temperatures of decomposition were a mean 219 K from the published ones (42% of the absolute temperature; +162 K with its sign), or 120 K (23%; +40 K) if their carbon can become graphite, against 85 K for guessing their median. Many of the published ones are only upper bounds, and one is disputed. On the old cases, which are no test of the changes, it grew the metal in 19 of the 24 that did (RPBE in 4, and rev-vdW-DF2 in 2 if every adsorbate crowds every other), and wrongly in 3 of the 11 that didn't. It was off by 78 K (16%; +58 K) in 18 lowest reported temperatures of growth, against 47 K for guessing, and by 267 K (50%; +255 K) in 8 of decomposition, or 126 K (24%; +37 K) with graphite, against 86 K. Temperatures outside 50 to 650 °C count as those ends, and without graphite 9 of the 15 precursors didn't decompose below 650 °C. Most of the processes that grew the metal burn the ligands of Ru, Rh or Ir, and none confirms the model's growth from a chloride, or of a silicide or an aluminide. The model also missed our pass mark on published processes for Co, Cu, Ni, Pt, W and four nitrides, with no silicide or aluminide among them. They were listed beforehand, but the model was then changed after runs on closely related cycles, and a few weren't calculated. In rev-vdW-DF2 it grew the metal in 13 of 15 that did (7 if every adsorbate crowds every other, and 4 in RPBE), though two of those were only a Cu precursor's own decomposition. The count stayed at 13 until more of nitrogen's steps were added, which made it 14, but that came after these results had been seen, so the gain is no test. It grew the metal in just 2 of 12 more that had been set aside as poorer tests. It grew a conducting nitride in 2 of 10 that did, and only from 450 °C. Of 28 that gave an oxide, another nitride or nothing, it wrongly grew the conductor in 11 (4 with that crowding), and nothing in 14. With O₂ or O₃ as the only co-reactant, all 12 processes of Co, Cu, Ni and W really gave oxides, but it gave the metal in 7. It was off by a mean 122 K (23% of the absolute temperature; +89 K with its sign) in 11 lowest reported temperatures of growth, most of all on the nitrides, against 79 K for guessing their median. In 11 temperatures of decomposition, many only bounds and none on Cu or Ni, it was off by 264 K (51%; +264 K), or 135 K (26%; +84 K) with graphite, against 66 K. Those figures count as 650 °C the 2 that didn't grow below that, and the 7 that didn't decompose (1 with graphite)."], "members": [{"member": "Ni(CH2CHCH2)2", "note": "Perhaps lower in rev-vdW-DF2, r²SCAN+rVV10 and optB88-vdW. The precursor's carbon has no sink in the model's main runs, so any that stays shuts the face, and limits the growth by assumption. A lack of deposition by the precursor alone, or a window's upper end, is therefore no sign that it's stable. In the other limit, if its carbon can also become graphite with no barrier, which may be too easy, the precursor alone first goes on depositing at 150 °C in rev-vdW-DF2. Only bare C atoms and chains become graphite, so any other fragments can jam the face, and delay that by over 100 K.", "rev-vdW-DF2": 323.0, "r²SCAN+rVV10": 323.0, "optB88-vdW": 323.0, "RPBE": 923.0}, {"member": "Ni(CH2CHCH2)Cp", "note": "None up to 923 K in RPBE. Perhaps lower in rev-vdW-DF2, r²SCAN+rVV10 and optB88-vdW. The precursor's carbon has no sink in the model's main runs, so any that stays shuts the face, and limits the growth by assumption. A lack of deposition by the precursor alone, or a window's upper end, is therefore no sign that it's stable. In the other limit, if its carbon can also become graphite with no barrier, which may be too easy, the precursor alone first goes on depositing at 300 °C in rev-vdW-DF2. Only bare C atoms and chains become graphite, so any other fragments can jam the face, and delay that by over 100 K.", "rev-vdW-DF2": 323.0, "r²SCAN+rVV10": 323.0, "optB88-vdW": 323.0}, {"member": "Ni(CO)4", "note": "None up to 923 K in rev-vdW-DF2, r²SCAN+rVV10, optB88-vdW and RPBE. With no Hubbard U, rev-vdW-DF2 forms NiO from its elements with a static energy of -1.50 eV, 40% less in size than r²SCAN+rVV10's -2.51, so it may miss an oxide. The precursor's carbon has no sink in the model's main runs, so any that stays shuts the face, and limits the growth by assumption. A lack of deposition by the precursor alone, or a window's upper end, is therefore no sign that it's stable. In the other limit, if its carbon can also become graphite with no barrier, which may be too easy, the precursor alone first goes on depositing at 75 °C in rev-vdW-DF2. Only bare C atoms and chains become graphite, so any other fragments can jam the face, and delay that by over 100 K."}, {"member": "Ni(EtCp)2", "note": "None up to 923 K in RPBE. Perhaps lower in rev-vdW-DF2, r²SCAN+rVV10 and optB88-vdW. The precursor's carbon has no sink in the model's main runs, so any that stays shuts the face, and limits the growth by assumption. A lack of deposition by the precursor alone, or a window's upper end, is therefore no sign that it's stable. In the other limit, if its carbon can also become graphite with no barrier, which may be too easy, the precursor alone first goes on depositing at 350 °C in rev-vdW-DF2. Only bare C atoms and chains become graphite, so any other fragments can jam the face, and delay that by over 100 K.", "rev-vdW-DF2": 323.0, "r²SCAN+rVV10": 323.0, "optB88-vdW": 323.0}, {"member": "Ni(Me-amd)2", "note": "None up to 923 K in RPBE. Perhaps lower in rev-vdW-DF2, r²SCAN+rVV10 and optB88-vdW. The precursor's carbon has no sink in the model's main runs, so any that stays shuts the face, and limits the growth by assumption. A lack of deposition by the precursor alone, or a window's upper end, is therefore no sign that it's stable. In the other limit, if its carbon can also become graphite with no barrier, which may be too easy, the precursor alone first goes on depositing at 300 °C in rev-vdW-DF2. Only bare C atoms and chains become graphite, so any other fragments can jam the face, and delay that by over 100 K.", "rev-vdW-DF2": 323.0, "r²SCAN+rVV10": 323.0, "optB88-vdW": 323.0}, {"member": "Ni(acac)2", "note": "None up to 923 K in RPBE. Perhaps lower in rev-vdW-DF2, r²SCAN+rVV10 and optB88-vdW. With no Hubbard U, rev-vdW-DF2 forms NiO from its elements with a static energy of -1.50 eV, 40% less in size than r²SCAN+rVV10's -2.51, so it may miss an oxide. The precursor's carbon has no sink in the model's main runs, so any that stays shuts the face, and limits the growth by assumption. A lack of deposition by the precursor alone, or a window's upper end, is therefore no sign that it's stable. In the other limit, if its carbon can also become graphite with no barrier, which may be too easy, the precursor alone first goes on depositing at 225 °C in rev-vdW-DF2. Only bare C atoms and chains become graphite, so any other fragments can jam the face, and delay that by over 100 K.", "rev-vdW-DF2": 323.0, "r²SCAN+rVV10": 323.0, "optB88-vdW": 323.0}, {"member": "Ni(dmap)2", "note": "None up to 923 K in RPBE. Perhaps lower in rev-vdW-DF2, r²SCAN+rVV10 and optB88-vdW. With no Hubbard U, rev-vdW-DF2 forms NiO from its elements with a static energy of -1.50 eV, 40% less in size than r²SCAN+rVV10's -2.51, so it may miss an oxide. The precursor's carbon has no sink in the model's main runs, so any that stays shuts the face, and limits the growth by assumption. A lack of deposition by the precursor alone, or a window's upper end, is therefore no sign that it's stable. In the other limit, if its carbon can also become graphite with no barrier, which may be too easy, the precursor alone first goes on depositing at 150 °C in rev-vdW-DF2. Only bare C atoms and chains become graphite, so any other fragments can jam the face, and delay that by over 100 K.", "rev-vdW-DF2": 323.0, "r²SCAN+rVV10": 323.0, "optB88-vdW": 323.0}, {"member": "Ni(iPr-dad)2", "note": "None up to 923 K in RPBE. Perhaps lower in rev-vdW-DF2, r²SCAN+rVV10 and optB88-vdW. The precursor's carbon has no sink in the model's main runs, so any that stays shuts the face, and limits the growth by assumption. A lack of deposition by the precursor alone, or a window's upper end, is therefore no sign that it's stable. In the other limit, if its carbon can also become graphite with no barrier, which may be too easy, the precursor alone first goes on depositing at 200 °C in rev-vdW-DF2. Only bare C atoms and chains become graphite, so any other fragments can jam the face, and delay that by over 100 K.", "rev-vdW-DF2": 323.0, "r²SCAN+rVV10": 323.0, "optB88-vdW": 323.0}, {"member": "Ni(tmeda)Cl2", "note": "With shared crowding, 723 K. The precursor's carbon has no sink in the model's main runs, so any that stays shuts the face, and limits the growth by assumption. A lack of deposition by the precursor alone, or a window's upper end, is therefore no sign that it's stable. In the other limit, if its carbon can also become graphite with no barrier, which may be too easy, the precursor alone first goes on depositing at 500 °C in rev-vdW-DF2. Only bare C atoms and chains become graphite, so any other fragments can jam the face, and delay that by over 100 K. Each functional takes free Ni(tmeda)Cl2 at its own lowest spin, with 0 unpaired electrons in rev-vdW-DF2, but 2 in r²SCAN+rVV10 and 2 in RPBE. On the face they all began from rev-vdW-DF2's spin, so one that favours another may bind it too weakly, by up to several tenths of an eV.", "rev-vdW-DF2": 698.0, "r²SCAN+rVV10": 773.0, "optB88-vdW": 748.0, "RPBE": 423.0}, {"member": "NiCp(NO)", "note": "Perhaps lower in rev-vdW-DF2, r²SCAN+rVV10 and optB88-vdW. With no Hubbard U, rev-vdW-DF2 forms NiO from its elements with a static energy of -1.50 eV, 40% less in size than r²SCAN+rVV10's -2.51, so it may miss an oxide. The precursor's carbon has no sink in the model's main runs, so any that stays shuts the face, and limits the growth by assumption. A lack of deposition by the precursor alone, or a window's upper end, is therefore no sign that it's stable. In the other limit, if its carbon can also become graphite with no barrier, which may be too easy, the precursor alone first goes on depositing at 300 °C in rev-vdW-DF2. Only bare C atoms and chains become graphite, so any other fragments can jam the face, and delay that by over 100 K.", "rev-vdW-DF2": 323.0, "r²SCAN+rVV10": 323.0, "optB88-vdW": 323.0, "RPBE": 448.0}, {"member": "NiCp2", "note": "None up to 923 K in RPBE. Perhaps lower in rev-vdW-DF2, r²SCAN+rVV10 and optB88-vdW. With shared crowding, 348 K. The precursor's carbon has no sink in the model's main runs, so any that stays shuts the face, and limits the growth by assumption. A lack of deposition by the precursor alone, or a window's upper end, is therefore no sign that it's stable. In the other limit, if its carbon can also become graphite with no barrier, which may be too easy, the precursor alone first goes on depositing at 275 °C in rev-vdW-DF2. Only bare C atoms and chains become graphite, so any other fragments can jam the face, and delay that by over 100 K.", "rev-vdW-DF2": 323.0, "r²SCAN+rVV10": 323.0, "optB88-vdW": 323.0}], "agreement": {"margin": 25.0, "all methods but RPBE": {"on_each_member's_sign": {"agree": 10, "disagree": 0}, "on_each_pair's_order": {"agree": 9, "disagree": 0, "too_close_to_tell": 36}}, "all methods": {"on_each_member's_sign": {"agree": 10, "disagree": 0}, "on_each_pair's_order": {"agree": 7, "disagree": 1, "too_close_to_tell": 37}}, "r²SCAN+rVV10 against rev-vdW-DF2": {"on_each_member's_sign": {"agree": 10, "disagree": 0}, "on_each_pair's_order": {"agree": 9, "disagree": 0, "too_close_to_tell": 36}, "mean_difference": 7.5, "mean_absolute_difference_as_percent_of_the_mean_size": 2.1, "mean_absolute_difference_in_changes_between_members_as_percent_of_their_mean_size": 20.0}, "optB88-vdW against rev-vdW-DF2": {"on_each_member's_sign": {"agree": 10, "disagree": 0}, "on_each_pair's_order": {"agree": 9, "disagree": 0, "too_close_to_tell": 36}, "mean_difference": 5.0, "mean_absolute_difference_as_percent_of_the_mean_size": 1.4, "mean_absolute_difference_in_changes_between_members_as_percent_of_their_mean_size": 13.3}, "RPBE against rev-vdW-DF2": {"on_each_member's_sign": {"agree": 3, "disagree": 0}, "on_each_pair's_order": {"agree": 0, "disagree": 1, "too_close_to_tell": 2}, "mean_difference": 150.0, "mean_absolute_difference_as_percent_of_the_mean_size": 74.4, "mean_absolute_difference_in_changes_between_members_as_percent_of_their_mean_size": 233.3}}}, {"quantity": "the lowest temperature at which the precursor by itself goes on depositing if its carbon can also become graphite with no barrier, in K", "methods_and_checks": ["Our own mean-field simulations of thermal ALD on one face of the film, every 25 °C from 50 to 650 °C, with rate constants from plane-wave DFT: rev-vdW-DF2's structures and vibrations, and each functional's single points. Doses are 10 Pa of the precursor for 2 s and 100 Pa of each co-reactant for 10 s. optB88-vdW is close kin to rev-vdW-DF2, and RPBE has no dispersion, which can give a molecule a false barrier to landing. The model has only the film's own surface and buries free carbon only where a quantity says so, so it can miss the decomposition that ends a real window. It assumes that by-products never return, so that an uphill cycle can run, that a dose of Si or B limits itself, and that just one layer of a compound film can react in a cycle, and mixes freely. It also assumes that H and a co-reactant's own species don't crowd the precursor's, though in DFT's layers they do. Many windows rest on that, so a note gives rev-vdW-DF2's value with shared crowding where it differs. Each cycle has its own list of steps, whose choice can change a carbon-bearing precursor's growth hundreds of times, and decide whether there is any. A full layer can jam, since a step's products need their whole size in it, which can give a false lack of growth. Growth can be very sensitive to those sizes: making one residue 7% smaller cut one cycle's a hundredfold, and giving fragments that differ only in H their own sizes, in place of one, moved some onsets by over 200 K, in several functionals alike. Growth counts as the film's where it's near its composition, the precursor doesn't go on depositing with its residues, and no one foreign solid stays favoured, with over one atom a nm² of its foreign elements on the face, through all the doses (in unlimited growth, the precursor's) of the last cycle, or of most of the last ones where they swing. One usually is after some dose, so a real film may be impure. Growth doesn't count as self-limited where a longer dose of the precursor, or of a co-reactant with Al or Zn, was found to raise the deposit steeply, to several layers. All four functionals put every checked deposition from a halide, a carbonyl or RuO4 too far uphill, by about half of its enthalpy's mean size, so a lack of growth, or etching, may be false even where they agree. This model missed our pass mark against published processes (70% of each outcome right, and temperatures within 50 K, better than guessing their median and 75% in order). So did an earlier version, whose cases guided its changes. It ran at its own doses, on flat faces, and is fitted to no case, but wasn't built blind to any. Growth counted, self-limited or not, at any temperature that the paper tried, unless one foreign solid stayed favoured. The figures are rev-vdW-DF2's. Its new cases are too few for a pass. Of 6 processes that grew the metal, it grew it in 3, but all of those are just old cases with one more dose. In 6 that grew an oxide or a nitride, it grew no metal, but nothing else either. For 7 precursors, its temperatures of decomposition were a mean 219 K from the published ones (42% of the absolute temperature; +162 K with its sign), or 120 K (23%; +40 K) if their carbon can become graphite, against 85 K for guessing their median. Many of the published ones are only upper bounds, and one is disputed. On the old cases, which are no test of the changes, it grew the metal in 19 of the 24 that did (RPBE in 4, and rev-vdW-DF2 in 2 if every adsorbate crowds every other), and wrongly in 3 of the 11 that didn't. It was off by 78 K (16%; +58 K) in 18 lowest reported temperatures of growth, against 47 K for guessing, and by 267 K (50%; +255 K) in 8 of decomposition, or 126 K (24%; +37 K) with graphite, against 86 K. Temperatures outside 50 to 650 °C count as those ends, and without graphite 9 of the 15 precursors didn't decompose below 650 °C. Most of the processes that grew the metal burn the ligands of Ru, Rh or Ir, and none confirms the model's growth from a chloride, or of a silicide or an aluminide. The model also missed our pass mark on published processes for Co, Cu, Ni, Pt, W and four nitrides, with no silicide or aluminide among them. They were listed beforehand, but the model was then changed after runs on closely related cycles, and a few weren't calculated. In rev-vdW-DF2 it grew the metal in 13 of 15 that did (7 if every adsorbate crowds every other, and 4 in RPBE), though two of those were only a Cu precursor's own decomposition. The count stayed at 13 until more of nitrogen's steps were added, which made it 14, but that came after these results had been seen, so the gain is no test. It grew the metal in just 2 of 12 more that had been set aside as poorer tests. It grew a conducting nitride in 2 of 10 that did, and only from 450 °C. Of 28 that gave an oxide, another nitride or nothing, it wrongly grew the conductor in 11 (4 with that crowding), and nothing in 14. With O₂ or O₃ as the only co-reactant, all 12 processes of Co, Cu, Ni and W really gave oxides, but it gave the metal in 7. It was off by a mean 122 K (23% of the absolute temperature; +89 K with its sign) in 11 lowest reported temperatures of growth, most of all on the nitrides, against 79 K for guessing their median. In 11 temperatures of decomposition, many only bounds and none on Cu or Ni, it was off by 264 K (51%; +264 K), or 135 K (26%; +84 K) with graphite, against 66 K. Those figures count as 650 °C the 2 that didn't grow below that, and the 7 that didn't decompose (1 with graphite)."], "members": [{"member": "Ni(CH2CHCH2)2", "note": "With shared crowding, 448 K. The precursor's carbon has no sink in the model's main runs, so any that stays shuts the face, and limits the growth by assumption. A lack of deposition by the precursor alone, or a window's upper end, is therefore no sign that it's stable. In the other limit, if its carbon can also become graphite with no barrier, which may be too easy, the precursor alone first goes on depositing at 150 °C in rev-vdW-DF2. Only bare C atoms and chains become graphite, so any other fragments can jam the face, and delay that by over 100 K.", "rev-vdW-DF2": 423.0, "r²SCAN+rVV10": 423.0, "optB88-vdW": 423.0, "RPBE": 848.0}, {"member": "Ni(CH2CHCH2)Cp", "note": "No temperature can be given in RPBE. With shared crowding, 598 K. The precursor's carbon has no sink in the model's main runs, so any that stays shuts the face, and limits the growth by assumption. A lack of deposition by the precursor alone, or a window's upper end, is therefore no sign that it's stable. In the other limit, if its carbon can also become graphite with no barrier, which may be too easy, the precursor alone first goes on depositing at 300 °C in rev-vdW-DF2. Only bare C atoms and chains become graphite, so any other fragments can jam the face, and delay that by over 100 K.", "rev-vdW-DF2": 573.0, "r²SCAN+rVV10": 523.0, "optB88-vdW": 573.0}, {"member": "Ni(CO)4", "note": "Perhaps lower in RPBE. With no Hubbard U, rev-vdW-DF2 forms NiO from its elements with a static energy of -1.50 eV, 40% less in size than r²SCAN+rVV10's -2.51, so it may miss an oxide. The precursor's carbon has no sink in the model's main runs, so any that stays shuts the face, and limits the growth by assumption. A lack of deposition by the precursor alone, or a window's upper end, is therefore no sign that it's stable. In the other limit, if its carbon can also become graphite with no barrier, which may be too easy, the precursor alone first goes on depositing at 75 °C in rev-vdW-DF2. Only bare C atoms and chains become graphite, so any other fragments can jam the face, and delay that by over 100 K.", "rev-vdW-DF2": 348.0, "r²SCAN+rVV10": 348.0, "optB88-vdW": 348.0, "RPBE": 323.0}, {"member": "Ni(EtCp)2", "note": "No temperature can be given in RPBE. The precursor's carbon has no sink in the model's main runs, so any that stays shuts the face, and limits the growth by assumption. A lack of deposition by the precursor alone, or a window's upper end, is therefore no sign that it's stable. In the other limit, if its carbon can also become graphite with no barrier, which may be too easy, the precursor alone first goes on depositing at 350 °C in rev-vdW-DF2. Only bare C atoms and chains become graphite, so any other fragments can jam the face, and delay that by over 100 K.", "rev-vdW-DF2": 623.0, "r²SCAN+rVV10": 598.0, "optB88-vdW": 623.0}, {"member": "Ni(Me-amd)2", "note": "No temperature can be given in RPBE. The precursor's carbon has no sink in the model's main runs, so any that stays shuts the face, and limits the growth by assumption. A lack of deposition by the precursor alone, or a window's upper end, is therefore no sign that it's stable. In the other limit, if its carbon can also become graphite with no barrier, which may be too easy, the precursor alone first goes on depositing at 300 °C in rev-vdW-DF2. Only bare C atoms and chains become graphite, so any other fragments can jam the face, and delay that by over 100 K.", "rev-vdW-DF2": 573.0, "r²SCAN+rVV10": 573.0, "optB88-vdW": 573.0}, {"member": "Ni(acac)2", "note": "No temperature can be given in RPBE. With no Hubbard U, rev-vdW-DF2 forms NiO from its elements with a static energy of -1.50 eV, 40% less in size than r²SCAN+rVV10's -2.51, so it may miss an oxide. The precursor's carbon has no sink in the model's main runs, so any that stays shuts the face, and limits the growth by assumption. A lack of deposition by the precursor alone, or a window's upper end, is therefore no sign that it's stable. In the other limit, if its carbon can also become graphite with no barrier, which may be too easy, the precursor alone first goes on depositing at 225 °C in rev-vdW-DF2. Only bare C atoms and chains become graphite, so any other fragments can jam the face, and delay that by over 100 K.", "rev-vdW-DF2": 498.0, "r²SCAN+rVV10": 473.0, "optB88-vdW": 473.0}, {"member": "Ni(dmap)2", "note": "No temperature can be given in RPBE. With shared crowding, 448 K. With no Hubbard U, rev-vdW-DF2 forms NiO from its elements with a static energy of -1.50 eV, 40% less in size than r²SCAN+rVV10's -2.51, so it may miss an oxide. The precursor's carbon has no sink in the model's main runs, so any that stays shuts the face, and limits the growth by assumption. A lack of deposition by the precursor alone, or a window's upper end, is therefore no sign that it's stable. In the other limit, if its carbon can also become graphite with no barrier, which may be too easy, the precursor alone first goes on depositing at 150 °C in rev-vdW-DF2. Only bare C atoms and chains become graphite, so any other fragments can jam the face, and delay that by over 100 K.", "rev-vdW-DF2": 423.0, "r²SCAN+rVV10": 448.0, "optB88-vdW": 423.0}, {"member": "Ni(iPr-dad)2", "note": "No temperature can be given in RPBE. With shared crowding, 498 K. The precursor's carbon has no sink in the model's main runs, so any that stays shuts the face, and limits the growth by assumption. A lack of deposition by the precursor alone, or a window's upper end, is therefore no sign that it's stable. In the other limit, if its carbon can also become graphite with no barrier, which may be too easy, the precursor alone first goes on depositing at 200 °C in rev-vdW-DF2. Only bare C atoms and chains become graphite, so any other fragments can jam the face, and delay that by over 100 K.", "rev-vdW-DF2": 473.0, "r²SCAN+rVV10": 498.0, "optB88-vdW": 498.0}, {"member": "Ni(tmeda)Cl2", "note": "With shared crowding, 798 K. The precursor's carbon has no sink in the model's main runs, so any that stays shuts the face, and limits the growth by assumption. A lack of deposition by the precursor alone, or a window's upper end, is therefore no sign that it's stable. In the other limit, if its carbon can also become graphite with no barrier, which may be too easy, the precursor alone first goes on depositing at 500 °C in rev-vdW-DF2. Only bare C atoms and chains become graphite, so any other fragments can jam the face, and delay that by over 100 K. Each functional takes free Ni(tmeda)Cl2 at its own lowest spin, with 0 unpaired electrons in rev-vdW-DF2, but 2 in r²SCAN+rVV10 and 2 in RPBE. On the face they all began from rev-vdW-DF2's spin, so one that favours another may bind it too weakly, by up to several tenths of an eV.", "rev-vdW-DF2": 773.0, "r²SCAN+rVV10": 898.0, "optB88-vdW": 773.0, "RPBE": 598.0}, {"member": "NiCp(NO)", "note": "With shared crowding, 598 K. With no Hubbard U, rev-vdW-DF2 forms NiO from its elements with a static energy of -1.50 eV, 40% less in size than r²SCAN+rVV10's -2.51, so it may miss an oxide. The precursor's carbon has no sink in the model's main runs, so any that stays shuts the face, and limits the growth by assumption. A lack of deposition by the precursor alone, or a window's upper end, is therefore no sign that it's stable. In the other limit, if its carbon can also become graphite with no barrier, which may be too easy, the precursor alone first goes on depositing at 300 °C in rev-vdW-DF2. Only bare C atoms and chains become graphite, so any other fragments can jam the face, and delay that by over 100 K.", "rev-vdW-DF2": 573.0, "r²SCAN+rVV10": 548.0, "optB88-vdW": 598.0, "RPBE": 573.0}, {"member": "NiCp2", "note": "No temperature can be given in RPBE. With shared crowding, 573 K. The precursor's carbon has no sink in the model's main runs, so any that stays shuts the face, and limits the growth by assumption. A lack of deposition by the precursor alone, or a window's upper end, is therefore no sign that it's stable. In the other limit, if its carbon can also become graphite with no barrier, which may be too easy, the precursor alone first goes on depositing at 275 °C in rev-vdW-DF2. Only bare C atoms and chains become graphite, so any other fragments can jam the face, and delay that by over 100 K.", "rev-vdW-DF2": 548.0, "r²SCAN+rVV10": 523.0, "optB88-vdW": 548.0}], "agreement": {"margin": 25.0, "all methods but RPBE": {"on_each_member's_sign": {"agree": 11, "disagree": 0}, "on_each_pair's_order": {"agree": 42, "disagree": 0, "too_close_to_tell": 13}}, "all methods": {"on_each_member's_sign": {"agree": 11, "disagree": 0}, "on_each_pair's_order": {"agree": 39, "disagree": 2, "too_close_to_tell": 14}}, "r²SCAN+rVV10 against rev-vdW-DF2": {"on_each_member's_sign": {"agree": 11, "disagree": 0}, "on_each_pair's_order": {"agree": 43, "disagree": 0, "too_close_to_tell": 12}, "mean_difference": 2.27, "mean_absolute_difference_as_percent_of_the_mean_size": 5.6, "mean_absolute_difference_in_changes_between_members_as_percent_of_their_mean_size": 35.6}, "optB88-vdW against rev-vdW-DF2": {"on_each_member's_sign": {"agree": 11, "disagree": 0}, "on_each_pair's_order": {"agree": 46, "disagree": 0, "too_close_to_tell": 9}, "mean_difference": 2.27, "mean_absolute_difference_as_percent_of_the_mean_size": 1.3, "mean_absolute_difference_in_changes_between_members_as_percent_of_their_mean_size": 9.6}, "RPBE against rev-vdW-DF2": {"on_each_member's_sign": {"agree": 4, "disagree": 0}, "on_each_pair's_order": {"agree": 3, "disagree": 2, "too_close_to_tell": 1}, "mean_difference": 56.2, "mean_absolute_difference_as_percent_of_the_mean_size": 29.5, "mean_absolute_difference_in_changes_between_members_as_percent_of_their_mean_size": 128.1}}}, {"quantity": "the width of the film's window of self-limited growth up to 400 °C, in K (25 for each temperature in it)", "methods_and_checks": ["Our own mean-field simulations of thermal ALD on one face of the film, every 25 °C from 50 to 650 °C, with rate constants from plane-wave DFT: rev-vdW-DF2's structures and vibrations, and each functional's single points. Doses are 10 Pa of the precursor for 2 s and 100 Pa of each co-reactant for 10 s. optB88-vdW is close kin to rev-vdW-DF2, and RPBE has no dispersion, which can give a molecule a false barrier to landing. The model has only the film's own surface and buries free carbon only where a quantity says so, so it can miss the decomposition that ends a real window. It assumes that by-products never return, so that an uphill cycle can run, that a dose of Si or B limits itself, and that just one layer of a compound film can react in a cycle, and mixes freely. It also assumes that H and a co-reactant's own species don't crowd the precursor's, though in DFT's layers they do. Many windows rest on that, so a note gives rev-vdW-DF2's value with shared crowding where it differs. Each cycle has its own list of steps, whose choice can change a carbon-bearing precursor's growth hundreds of times, and decide whether there is any. A full layer can jam, since a step's products need their whole size in it, which can give a false lack of growth. Growth can be very sensitive to those sizes: making one residue 7% smaller cut one cycle's a hundredfold, and giving fragments that differ only in H their own sizes, in place of one, moved some onsets by over 200 K, in several functionals alike. Growth counts as the film's where it's near its composition, the precursor doesn't go on depositing with its residues, and no one foreign solid stays favoured, with over one atom a nm² of its foreign elements on the face, through all the doses (in unlimited growth, the precursor's) of the last cycle, or of most of the last ones where they swing. One usually is after some dose, so a real film may be impure. Growth doesn't count as self-limited where a longer dose of the precursor, or of a co-reactant with Al or Zn, was found to raise the deposit steeply, to several layers. All four functionals put every checked deposition from a halide, a carbonyl or RuO4 too far uphill, by about half of its enthalpy's mean size, so a lack of growth, or etching, may be false even where they agree. This model missed our pass mark against published processes (70% of each outcome right, and temperatures within 50 K, better than guessing their median and 75% in order). So did an earlier version, whose cases guided its changes. It ran at its own doses, on flat faces, and is fitted to no case, but wasn't built blind to any. Growth counted, self-limited or not, at any temperature that the paper tried, unless one foreign solid stayed favoured. The figures are rev-vdW-DF2's. Its new cases are too few for a pass. Of 6 processes that grew the metal, it grew it in 3, but all of those are just old cases with one more dose. In 6 that grew an oxide or a nitride, it grew no metal, but nothing else either. For 7 precursors, its temperatures of decomposition were a mean 219 K from the published ones (42% of the absolute temperature; +162 K with its sign), or 120 K (23%; +40 K) if their carbon can become graphite, against 85 K for guessing their median. Many of the published ones are only upper bounds, and one is disputed. On the old cases, which are no test of the changes, it grew the metal in 19 of the 24 that did (RPBE in 4, and rev-vdW-DF2 in 2 if every adsorbate crowds every other), and wrongly in 3 of the 11 that didn't. It was off by 78 K (16%; +58 K) in 18 lowest reported temperatures of growth, against 47 K for guessing, and by 267 K (50%; +255 K) in 8 of decomposition, or 126 K (24%; +37 K) with graphite, against 86 K. Temperatures outside 50 to 650 °C count as those ends, and without graphite 9 of the 15 precursors didn't decompose below 650 °C. Most of the processes that grew the metal burn the ligands of Ru, Rh or Ir, and none confirms the model's growth from a chloride, or of a silicide or an aluminide. The model also missed our pass mark on published processes for Co, Cu, Ni, Pt, W and four nitrides, with no silicide or aluminide among them. They were listed beforehand, but the model was then changed after runs on closely related cycles, and a few weren't calculated. In rev-vdW-DF2 it grew the metal in 13 of 15 that did (7 if every adsorbate crowds every other, and 4 in RPBE), though two of those were only a Cu precursor's own decomposition. The count stayed at 13 until more of nitrogen's steps were added, which made it 14, but that came after these results had been seen, so the gain is no test. It grew the metal in just 2 of 12 more that had been set aside as poorer tests. It grew a conducting nitride in 2 of 10 that did, and only from 450 °C. Of 28 that gave an oxide, another nitride or nothing, it wrongly grew the conductor in 11 (4 with that crowding), and nothing in 14. With O₂ or O₃ as the only co-reactant, all 12 processes of Co, Cu, Ni and W really gave oxides, but it gave the metal in 7. It was off by a mean 122 K (23% of the absolute temperature; +89 K with its sign) in 11 lowest reported temperatures of growth, most of all on the nitrides, against 79 K for guessing their median. In 11 temperatures of decomposition, many only bounds and none on Cu or Ni, it was off by 264 K (51%; +264 K), or 135 K (26%; +84 K) with graphite, against 66 K. Those figures count as 650 °C the 2 that didn't grow below that, and the 7 that didn't decompose (1 with graphite)."], "members": [{"member": "Ni(CH2CHCH2)2", "note": "The precursor's carbon has no sink in the model's main runs, so any that stays shuts the face, and limits the growth by assumption. A lack of deposition by the precursor alone, or a window's upper end, is therefore no sign that it's stable. In the other limit, if its carbon can also become graphite with no barrier, which may be too easy, the precursor alone first goes on depositing at 150 °C in rev-vdW-DF2. Only bare C atoms and chains become graphite, so any other fragments can jam the face, and delay that by over 100 K. At 225 and 300 to 325 °C in rev-vdW-DF2; 325 °C in r²SCAN+rVV10 the cycles don't settle, but swing, and their mean is given. Such swings need the model's uniform layer, and may not be real.", "rev-vdW-DF2": 0.0, "r²SCAN+rVV10": 25.0, "optB88-vdW": 0.0, "RPBE": 0.0}, {"member": "Ni(CH2CHCH2)Cp", "note": "The precursor's carbon has no sink in the model's main runs, so any that stays shuts the face, and limits the growth by assumption. A lack of deposition by the precursor alone, or a window's upper end, is therefore no sign that it's stable. In the other limit, if its carbon can also become graphite with no barrier, which may be too easy, the precursor alone first goes on depositing at 300 °C in rev-vdW-DF2. Only bare C atoms and chains become graphite, so any other fragments can jam the face, and delay that by over 100 K.", "rev-vdW-DF2": 0.0, "r²SCAN+rVV10": 0.0, "optB88-vdW": 0.0, "RPBE": 0.0}, {"member": "Ni(CO)4", "note": "With no Hubbard U, rev-vdW-DF2 forms NiO from its elements with a static energy of -1.50 eV, 40% less in size than r²SCAN+rVV10's -2.51, so it may miss an oxide. The precursor's carbon has no sink in the model's main runs, so any that stays shuts the face, and limits the growth by assumption. A lack of deposition by the precursor alone, or a window's upper end, is therefore no sign that it's stable. In the other limit, if its carbon can also become graphite with no barrier, which may be too easy, the precursor alone first goes on depositing at 75 °C in rev-vdW-DF2. Only bare C atoms and chains become graphite, so any other fragments can jam the face, and delay that by over 100 K.", "rev-vdW-DF2": 0.0, "r²SCAN+rVV10": 0.0, "optB88-vdW": 0.0, "RPBE": 0.0}, {"member": "Ni(EtCp)2", "note": "With shared crowding, 0 K. At 75 °C rev-vdW-DF2 favours solid C after Ni(EtCp)2, by 0.88 eV an atom. The model keeps such atoms on top, for another dose to remove, so a real film may be less pure, or that solid. The precursor's carbon has no sink in the model's main runs, so any that stays shuts the face, and limits the growth by assumption. A lack of deposition by the precursor alone, or a window's upper end, is therefore no sign that it's stable. In the other limit, if its carbon can also become graphite with no barrier, which may be too easy, the precursor alone first goes on depositing at 350 °C in rev-vdW-DF2. Only bare C atoms and chains become graphite, so any other fragments can jam the face, and delay that by over 100 K.", "rev-vdW-DF2": 50.0, "r²SCAN+rVV10": 50.0, "optB88-vdW": 50.0, "RPBE": 0.0}, {"member": "Ni(Me-amd)2", "note": "The precursor's carbon has no sink in the model's main runs, so any that stays shuts the face, and limits the growth by assumption. A lack of deposition by the precursor alone, or a window's upper end, is therefore no sign that it's stable. In the other limit, if its carbon can also become graphite with no barrier, which may be too easy, the precursor alone first goes on depositing at 300 °C in rev-vdW-DF2. Only bare C atoms and chains become graphite, so any other fragments can jam the face, and delay that by over 100 K.", "rev-vdW-DF2": 0.0, "r²SCAN+rVV10": 0.0, "optB88-vdW": 0.0, "RPBE": 0.0}, {"member": "Ni(acac)2", "note": "With no Hubbard U, rev-vdW-DF2 forms NiO from its elements with a static energy of -1.50 eV, 40% less in size than r²SCAN+rVV10's -2.51, so it may miss an oxide. The precursor's carbon has no sink in the model's main runs, so any that stays shuts the face, and limits the growth by assumption. A lack of deposition by the precursor alone, or a window's upper end, is therefore no sign that it's stable. In the other limit, if its carbon can also become graphite with no barrier, which may be too easy, the precursor alone first goes on depositing at 225 °C in rev-vdW-DF2. Only bare C atoms and chains become graphite, so any other fragments can jam the face, and delay that by over 100 K.", "rev-vdW-DF2": 0.0, "r²SCAN+rVV10": 0.0, "optB88-vdW": 0.0, "RPBE": 0.0}, {"member": "Ni(dmap)2", "note": "With no Hubbard U, rev-vdW-DF2 forms NiO from its elements with a static energy of -1.50 eV, 40% less in size than r²SCAN+rVV10's -2.51, so it may miss an oxide. The precursor's carbon has no sink in the model's main runs, so any that stays shuts the face, and limits the growth by assumption. A lack of deposition by the precursor alone, or a window's upper end, is therefore no sign that it's stable. In the other limit, if its carbon can also become graphite with no barrier, which may be too easy, the precursor alone first goes on depositing at 150 °C in rev-vdW-DF2. Only bare C atoms and chains become graphite, so any other fragments can jam the face, and delay that by over 100 K.", "rev-vdW-DF2": 0.0, "r²SCAN+rVV10": 0.0, "optB88-vdW": 0.0, "RPBE": 0.0}, {"member": "Ni(iPr-dad)2", "note": "The precursor's carbon has no sink in the model's main runs, so any that stays shuts the face, and limits the growth by assumption. A lack of deposition by the precursor alone, or a window's upper end, is therefore no sign that it's stable. In the other limit, if its carbon can also become graphite with no barrier, which may be too easy, the precursor alone first goes on depositing at 200 °C in rev-vdW-DF2. Only bare C atoms and chains become graphite, so any other fragments can jam the face, and delay that by over 100 K. At 275 °C in optB88-vdW, where no growth is given, Ni starts to deposit within 200 more cycles, though perhaps not as the pure film. A functional was run so long at one temperature at most, so growth may start late at others too.", "rev-vdW-DF2": 0.0, "r²SCAN+rVV10": 0.0, "optB88-vdW": 0.0, "RPBE": 0.0}, {"member": "Ni(tmeda)Cl2", "note": "The precursor's carbon has no sink in the model's main runs, so any that stays shuts the face, and limits the growth by assumption. A lack of deposition by the precursor alone, or a window's upper end, is therefore no sign that it's stable. In the other limit, if its carbon can also become graphite with no barrier, which may be too easy, the precursor alone first goes on depositing at 500 °C in rev-vdW-DF2. Only bare C atoms and chains become graphite, so any other fragments can jam the face, and delay that by over 100 K. Each functional takes free Ni(tmeda)Cl2 at its own lowest spin, with 0 unpaired electrons in rev-vdW-DF2, but 2 in r²SCAN+rVV10 and 2 in RPBE. On the face they all began from rev-vdW-DF2's spin, so one that favours another may bind it too weakly, by up to several tenths of an eV.", "rev-vdW-DF2": 50.0, "r²SCAN+rVV10": 50.0, "optB88-vdW": 50.0, "RPBE": 0.0}, {"member": "NiCl2", "note": "With shared crowding, 25 K. For this halide the functionals may err downhill. rev-vdW-DF2's enthalpy of NiCl2(g) → Ni(s) + Cl2(g) at 25 °C is 0.29 eV, 63% under CCSD(T)'s 0.78 (which uses the metal's measured sublimation), and optB88-vdW's is near it. So their growth, above all by the precursor alone, may be false or begin too cold. In rev-vdW-DF2 NiCl2's dose is over 10,000 times its vapour pressure at 50 to 275 °C, so it would probably just condense there. The model doesn't let it, so any growth there may be false. Whether the film grows up to 400 °C in rev-vdW-DF2 is reversed if a metal atom can join or leave the film with one halogen, as at a kink.", "rev-vdW-DF2": 50.0, "r²SCAN+rVV10": 0.0, "optB88-vdW": 25.0, "RPBE": 125.0}, {"member": "NiCp(NO)", "note": "At 225 °C rev-vdW-DF2 favours solid C after NiCp(NO), by 1.03 eV an atom. The model keeps such atoms on top, for another dose to remove, so a real film may be less pure, or that solid. With no Hubbard U, rev-vdW-DF2 forms NiO from its elements with a static energy of -1.50 eV, 40% less in size than r²SCAN+rVV10's -2.51, so it may miss an oxide. The precursor's carbon has no sink in the model's main runs, so any that stays shuts the face, and limits the growth by assumption. A lack of deposition by the precursor alone, or a window's upper end, is therefore no sign that it's stable. In the other limit, if its carbon can also become graphite with no barrier, which may be too easy, the precursor alone first goes on depositing at 300 °C in rev-vdW-DF2. Only bare C atoms and chains become graphite, so any other fragments can jam the face, and delay that by over 100 K. At 400 °C in RPBE the cycles don't settle, but swing, and their mean is given. Such swings need the model's uniform layer, and may not be real.", "rev-vdW-DF2": 25.0, "r²SCAN+rVV10": 0.0, "optB88-vdW": 25.0, "RPBE": 0.0}, {"member": "NiCp2", "note": "With shared crowding, 50 K. The precursor's carbon has no sink in the model's main runs, so any that stays shuts the face, and limits the growth by assumption. A lack of deposition by the precursor alone, or a window's upper end, is therefore no sign that it's stable. In the other limit, if its carbon can also become graphite with no barrier, which may be too easy, the precursor alone first goes on depositing at 275 °C in rev-vdW-DF2. Only bare C atoms and chains become graphite, so any other fragments can jam the face, and delay that by over 100 K.", "rev-vdW-DF2": 0.0, "r²SCAN+rVV10": 50.0, "optB88-vdW": 0.0, "RPBE": 0.0}], "agreement": {"margin": 25.0, "all methods but RPBE": {"on_each_member's_sign": {"agree": 2, "disagree": 0, "too_close_to_tell": 10}, "on_each_pair's_order": {"agree": 12, "disagree": 1, "too_close_to_tell": 53}}, "all methods": {"on_each_member's_sign": {"agree": 0, "disagree": 0, "too_close_to_tell": 12}, "on_each_pair's_order": {"agree": 0, "disagree": 3, "too_close_to_tell": 63}}, "r²SCAN+rVV10 against rev-vdW-DF2": {"on_each_member's_sign": {"agree": 2, "disagree": 0, "too_close_to_tell": 10}, "on_each_pair's_order": {"agree": 12, "disagree": 1, "too_close_to_tell": 53}, "mean_difference": 0.0, "mean_absolute_difference_as_percent_of_the_mean_size": null, "mean_absolute_difference_in_changes_between_members_as_percent_of_their_mean_size": null}, "optB88-vdW against rev-vdW-DF2": {"on_each_member's_sign": {"agree": 2, "disagree": 0, "too_close_to_tell": 10}, "on_each_pair's_order": {"agree": 16, "disagree": 0, "too_close_to_tell": 50}, "mean_difference": -2.08, "mean_absolute_difference_as_percent_of_the_mean_size": null, "mean_absolute_difference_in_changes_between_members_as_percent_of_their_mean_size": null}, "RPBE against rev-vdW-DF2": {"on_each_member's_sign": {"agree": 1, "disagree": 0, "too_close_to_tell": 11}, "on_each_pair's_order": {"agree": 8, "disagree": 0, "too_close_to_tell": 58}, "mean_difference": -4.17, "mean_absolute_difference_as_percent_of_the_mean_size": null, "mean_absolute_difference_in_changes_between_members_as_percent_of_their_mean_size": null}}}]}